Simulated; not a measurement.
{"reaction": "Ta(CH3O)5 + F → Ta(CH3O)4(HCHO) + HF", "what": "Abstraction in the gas: F takes H from C.", "about": "One reaction of two uncharged molecules in the gas. The first is a precursor for atomic layer or chemical vapour deposition, a fragment of one or the product of its earlier exchanges, and the other a co-reactant, etchant, by-product or radical that it may meet. Such reactions run where doses overlap, and are only analogues of those on a surface. The reaction was listed by rule, so the same pair may react faster in another way, and its molecules may never have been made. Each is taken as a monomer, though some, such as BH3 and many of Al's, dimerise. Formulas show which atoms are joined, and no multiple bonds.", "method": {"program": "PySCF 2.15.1, in Gaussian basis sets with density fitting. Elements beyond Kr have scalar-relativistic core potentials, and lighter ones no relativity.", "search": "The learned potential OrbMol-v2 searched each molecule's shapes, conformers and spins. It sought the path from random guesses with the bonds half made, and by drawing the free molecules together, and followed each saddle down on both sides. Isomers of one complex are taken to interconvert freely.", "structures": "The lowest few forms of each molecule and the lowest path's saddles were relaxed in ωB97X-D3(BJ), in def2-TZVP with def2-SVP on C and H. So were that path's intermediates, and the reactants' complex and the deepest one where the potential binds them by over 34 kJ/mol, in one whole spin. That functional also gave the harmonic vibrations (by finite differences), the dipoles, the Mayer bond orders and the Hirshfeld charges, whose free atoms are spherical, spin-restricted Hartree–Fock ones.", "energies": "Single points on those structures in def2-TZVPD, with no counterpoise correction. ωB97M-V is the main method, and each molecule has the spin that is lowest in it. Open shells are unrestricted, and so is a singlet saddle, pair's complex or molecule with a partly filled d shell, where ωB97X-D3(BJ) finds that lower. Those states were tested for stability only in that functional, from which the others start. The d⁰ molecules of Cr, Ru and Os were tested too, unless a doubt says otherwise, but are taken as open shells only where all four functionals prefer that by 8 kJ/mol or more, since exact exchange favours it. Other singlet molecules are restricted and untested. r²SCAN has no exact exchange, and usually puts barriers too low. Spin–orbit coupling is left out, but for the levels of free O, OH and halogen atoms, which are from separate first-order PBE0 runs in our DFT code.", "thermal_terms": "Ideal gases at 1 bar, of rigid rotors with unscaled harmonic vibrations, each in one conformer. The entropy of modes under about 100 cm⁻¹ is damped by Grimme's formula. All the methods share these terms.", "rates": "Transition-state theory from the free reactants over each saddle, with Eckart's tunnelling. That is in series with their meeting, as hard spheres 5 Å across, and with the products' parting, by detailed balance with such a meeting (or for a single product, with its falling apart at kT/h). They're forward rates, in the limit of high pressure, with any complex in a steady state. An error of 10 kJ/mol changes one eightfold at 300 °C. The shared entropies' error can be tenfold too, and isn't in the spread."}, "known_errors": ["Against measurements on small molecules, ωB97M-V missed three of our five marks. Its reaction enthalpies are off by 7 kJ/mol on average (8%) in 27 cases with no transition metal, which passed, and by 20 (24%) in 14 with one, which missed. Its 16 rates of abstraction are off threefold on average, which passed. Its 12 other rates are off twentyfold, and their changes between like cases by 106%, which missed. The worst are its only two of transition metals: Ti(NMe2)4 with NH3 is ten million times too slow, for no known reason, and Fe(CO)4 with H2, which changes spin, 20,000 times too fast. Its 20 activation energies are off by 7 kJ/mol (42%), which missed. In that order CCSD(T), which lacks that Ti case, is off by 6%, 16%, elevenfold, eightfold and 21%. Four more cases have no calculated rate. Nearly all the rates are of silanes and germanes, and none is of Mo, W, Ru, Rh or Ir, nor of an exchange between centres, a silylation, an addition to an oxo or a transfer of O.", "In 47 random cases with a rate, most of them small, a separate search from other random starts gave one over ten times higher in 1 (2%), by 300,000 times, and over ten times lower in 2.", "DFT refines only the potential's lowest saddle for a stage, unless that fails. "], "molecules": {"Ta(CH3O)5": {"spin": "singlet", "reacting_bonds": ["C–H 1.10 Å, order 0.96"], "charges_e": ["Ta +0.87", "C -0.03"], "dipole_D": 1.15, "symmetry_number": 1}, "F": {"spin": "doublet", "dipole_D": 0.0, "symmetry_number": 1}, "Ta(CH3O)4(HCHO)": {"spin": "doublet", "charges_e": ["Ta +0.88"], "dipole_D": 0.64, "symmetry_number": 1}, "HF": {"spin": "singlet", "reacting_bonds": ["F–H 0.93 Å, order 0.97"], "charges_e": ["F -0.22"], "dipole_D": 1.9, "symmetry_number": 1}}, "reaction_enthalpy_at_298_K_kJ_mol": {"ωB97M-V": -169.9, "PW6B95-D3(BJ)": -174.0, "PBE0-D3(BJ)": -173.5, "r²SCAN-D4": -185.5, "range": "15.6 kJ/mol, 9% of their mean size", "signs": "agree"}, "of_which_zero_point_kJ_mol": -13.7, "reaction_entropy_at_298_K_J_mol_K": 22.6, "ωB97M-V_reaction_free_energy_at_1_bar_kJ_mol": {"100 °C": -178.3, "200 °C": -180.8, "300 °C": -183.4, "400 °C": -186.1}, "paths": [{"whole_spin": "doublet", "tries": 224, "path": "The lowest found. A lower one may exist.", "stages": [{"saddle_between": "the reactants' complex and the products' complex, by descents on the potential, whose saddle is like this one", "imaginary_mode_cm-1": "523i", "enthalpy_over_the_free_reactants_at_298_K_kJ_mol": {"ωB97M-V": -193.8, "PW6B95-D3(BJ)": -197.7, "PBE0-D3(BJ)": -196.4, "r²SCAN-D4": -226.5, "range": "32.7 kJ/mol, 16% of their mean size", "signs": "agree"}, "of_which_zero_point_kJ_mol": -10.0, "entropy_at_298_K_J_mol_K": -145.3, "parting": ["C–H 1.32 Å, order 0.58"], "forming": ["F–H 1.28 Å, order 0.32"], "other_bonds_between_the_two": ["Ta–F 2.17 Å, order 0.46"], "charge_on_the_first_reactants_atoms_e": 0.2, "spin_on_them": 0.9, "structure_Å": "Ta 0.00 0.00 0.00; C -1.47 2.59 -0.42; H -1.38 2.88 0.64; H -2.17 1.51 -0.14; H -1.97 3.31 -1.08; O -0.46 1.93 -0.94; C 2.67 0.15 -1.52; H 2.15 -0.31 -2.38; H 2.99 1.17 -1.80; H 3.57 -0.44 -1.28; O 1.82 0.20 -0.40; C -0.77 0.90 2.86; H -0.36 1.62 3.58; H -0.74 -0.11 3.30; H -1.83 1.15 2.67; O -0.03 0.93 1.67; C -0.52 -3.00 0.50; H 0.24 -3.72 0.82; H -1.47 -3.23 1.02; H -0.68 -3.09 -0.59; O -0.10 -1.70 0.83; C -1.51 -0.65 -2.67; H -1.29 -1.36 -3.49; H -2.48 -0.92 -2.22; H -1.59 0.37 -3.10; O -0.49 -0.69 -1.71; F -2.15 0.26 0.16"}], "lowest_complexes_found": [{"what": "the reactants' complex", "enthalpy_over_the_free_reactants_at_298_K_kJ_mol": {"ωB97M-V": -231.5, "PW6B95-D3(BJ)": -247.3, "PBE0-D3(BJ)": -238.3, "r²SCAN-D4": -277.1, "range": "45.6 kJ/mol, 18% of their mean size", "signs": "agree"}, "entropy_at_298_K_J_mol_K": -131.9, "parting": ["C–H 1.10 Å, order 0.95"], "forming": ["F–H 2.30 Å, order 0.00"], "other_bonds_between_the_two": ["Ta–F 1.96 Å, order 0.83"], "charge_on_the_first_reactants_atoms_e": 0.27, "spin_on_them": 1.0}]}], "rates": {"°C": [100, 200, 300, 400], "log10_rate_constant_cm3_per_molecule_and_s": {"ωB97M-V": [-9.3, -9.2, -9.2, -9.2], "PW6B95-D3(BJ)": [-9.3, -9.2, -9.2, -9.2], "PBE0-D3(BJ)": [-9.3, -9.2, -9.2, -9.2], "r²SCAN-D4": [-9.3, -9.2, -9.2, -9.2], "range": [0.0, 0.0, 0.0, 0.0]}, "ωB97M-V_log10_chance_per_collision": [0.0, 0.0, 0.0, 0.0], "ωB97M-V_limited_at_300_°C_by": "the reactants' meeting, so this is only a ceiling, and the need to line up can make the real rate far lower", "ωB97M-V_tunnelling_factor_at_the_highest_saddle": [1.0, 1.0, 1.0, 1.0]}, "doubts": ["Some of these results are doubtful; see the notes after them."], "notes_on_the_results": {"doubts": ["Its highest saddle lies below the free reactants in electronic energy, where transition-state theory overstates the rate. No barrier was sought on the way into the complex before it."]}, "run_times": ["search over shapes, conformers and spins, with the learned potential OrbMol-v2, 2 runs (25 to 26 atoms): 161 to 218 s each on 16 vCPUs (AMD EPYC).", "ωB97X-D3(BJ) relaxations and vibrations, and single points in four functionals, in PySCF, 2 runs (25 to 26 atoms): 2,160 to 6,049 s each on 16 vCPUs (AMD EPYC).", "ωB97X-D3(BJ) relaxations and vibrations, and single points in four functionals, in PySCF, 2 runs (1 to 2 atoms): 7 to 10 s each on 4 vCPUs (AMD EPYC, Intel Xeon).", "search over shapes, conformers and spins, with the learned potential OrbMol-v2 (2 atoms): 12 s on 4 vCPUs (AMD EPYC).", "search for a reaction's path, with the learned potential OrbMol-v2, 2 runs (27 atoms): 1,332 to 1,613 s each on 16 vCPUs (AMD EPYC).", "ωB97X-D3(BJ) saddle search and vibrations, and single points in four functionals, in PySCF (27 atoms): 5,865 s on 16 vCPUs (AMD EPYC).", "ωB97X-D3(BJ) relaxation of a complex, its vibrations, and single points in four functionals, in PySCF (27 atoms): 7,114 s on 16 vCPUs (AMD EPYC)."]}